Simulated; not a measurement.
{"formula": "Y2Si9B36C", "space_group": "Cm", "property": "surface energy and band edges", "of": {"face": "(1 1 0)", "terminations": ["SiB2, with 2 B at 0.37 Å beneath it as cut", "B, with Y at 0.41 Å beneath it as cut"]}, "method": {"name": "r²SCAN on a slab, with HSE06 for the band edges that are marked so", "program": "dft", "known_error": "We haven't tested such a face's values against measurement."}, "notes": ["The surface stress is rough: in our test on one face of a metal, it went from 0.8 to 1.9 N/m with the mesh and the thickness.", "The slab's two sides differ, so its energy and stress are their means, and any pair of numbers is in the order of the terminations.", "The slab is bare and stoichiometric. A learned potential (PET-OMat) chose its cut and starting positions, from which r²SCAN relaxed it, with its middle held. A reconstruction may have been missed.", "The remaining notes are on the crystal's structure and ground state.", "In an intermetallic compound, boride, carbide or silicide of a transition metal, the gap in r²SCAN can be too wide as well as too narrow."], "caution": "Some of these results are doubtful; see the notes after them.", "structure": {"cell": {"a": 12.477, "b": 10.099, "c": 7.993, "beta": 105.43}, "sites": [["Y", "4b", 0.0007, 0.2492, -0.0008], ["Si", "2a", 0.0134, 0, 0.8352], ["Si", "2a", 0.1779, 0, 0.0724], ["Si", "2a", 0.3191, 0, 0.9275], ["Si", "2a", 0.4868, 0, 0.1583], ["Si", "2a", 0.7955, 0, 0.4554], ["Si", "4b", 0.2121, 0.1946, 0.2446], ["Si", "4b", 0.2899, 0.1934, 0.7529], ["B", "2a", 0.6249, 0, 0.0536], ["B", "2a", 0.7328, 0, 0.7726], ["B", "2a", 0.7562, 0, 0.203], ["B", "2a", 0.872, 0, 0.9332], ["B", "4b", 0.0151, 0.1571, 0.6743], ["B", "4b", 0.0385, 0.0866, 0.4789], ["B", "4b", 0.0541, 0.3251, 0.6985], ["B", "4b", 0.0931, 0.2209, 0.376], ["B", "4b", 0.1035, 0.3709, 0.5159], ["B", "4b", 0.1328, 0.2069, 0.6053], ["B", "4b", 0.1397, 0.41, 0.8698], ["B", "4b", 0.215, 0.3552, 0.0794], ["B", "4b", 0.2833, 0.3567, 0.9081], ["B", "4b", 0.358, 0.4099, 0.1237], ["B", "4b", 0.3708, 0.1996, 0.3929], ["B", "4b", 0.4021, 0.3546, 0.4929], ["B", "4b", 0.4108, 0.214, 0.6248], ["B", "4b", 0.4472, 0.3216, 0.3019], ["B", "4b", 0.4631, 0.0837, 0.5218], ["B", "4b", 0.4901, 0.1515, 0.3272], ["C", "2a", 0.6836, 0, 0.564]], "relaxed_in": "r²SCAN", "starting_structure": "a guess, made by putting other elements into another crystal's structure, and relaxing or resizing it with learned potentials", "slab": {"atoms": 144, "thickness_A": 23.2, "surface_cell": {"a": 7.99, "b": 8.03, "gamma": 78.1}}}, "values": {"mean_surface_energy_J_per_m2": 2.5, "ionisation_energy_eV": null, "electron_affinity_eV": null, "mean_tensile_surface_stress_averaged_over_directions_N_per_m": 0.5, "outer_atoms_move_out_from_slab_middle_A": [{"Si": 0.02, "B": {"least": -0.86, "greatest": -0.21}}, {"B": -1.37}]}, "ground_state": {"method": "r²SCAN", "program": "dft", "energy_above_hull_meV_per_atom": 0, "magnetic_order": "none"}, "notes_on_the_results": {"notes": ["Once relaxed, the slab seems to have an electric field inside, which tilts its levels from one face to the other. So its levels are unreliable, and aren't given as values.", "Relaxing moves B atoms by up to 1.6 Å, so the values are of a face that has rearranged, and may no longer end as it was cut.", "The slab has no gap, because its faces have states of their own or charge passes between them. Moments or a larger reconstruction could open a gap and lower the energy.", "The cut breaks 17.5 B–B (1.75 to 1.81 Å), 8.0 Y–B (2.77 to 2.96 Å), 4.8 Si–Si (2.35 to 2.37 Å), 1.6 Si–B (2.05 Å) and 1.6 Y–Si (3.30 Å) bonds per nm², besides 3.2 Y–Si (2.86 to 2.89 Å) contacts, for the two new faces together.", "Another cut of this face gives 2.54 J/m², as the mean of its two sides."]}, "run_times": {"this_property": ["The learned potential PET-OMat, first guess at the structure, which DFT may not use (48 atoms): 19 s on 4 vCPUs (AMD EPYC).", "The learned potential PET-OMat, screening and relaxations of candidate slabs, 4 runs: from 2.8 min (at most 128 atoms, 1 face) to 9.0 min (at most 200 atoms, 8 faces) on 16 vCPUs (AMD EPYC), summing to 20 min.", "r²SCAN single point, 27 runs: from 13 s (48 atoms, 36 k-points) to 4.6 min (144 atoms, 49 k-points, cell with vacuum) on 16 vCPUs (AMD EPYC), summing to 50 min.", "r²SCAN single point (48 atoms, 20 k-points): 25 s on 4 vCPUs (AMD EPYC).", "r²SCAN relaxation in a fixed cell, 12 runs (cell with vacuum): from 35 s (96 atoms, 4 k-points, 9 steps) to 4.4 min (144 atoms, 25 k-points, 9 steps) on 16 vCPUs (AMD EPYC), summing to 24 min.", "HSE06 single point with band energies (48 atoms, 36 k-points, bands at 2 k-points): 40 s on 32 vCPUs (AMD EPYC).", "r²SCAN single point with band energies, 2 runs: 12 s (48 atoms, 36 k-points, bands at 1 k-point) and 5.1 min (144 atoms, 49 k-points, bands at 20 k-points, cell with vacuum) on 16 vCPUs (AMD EPYC).", "r²SCAN single point with band energies (48 atoms, 18 k-points, bands at 1 k-point): 25 s on 4 vCPUs (AMD EPYC).", "HSE06 single point, 4 runs (96 atoms, cell with vacuum): from 1.7 min (4 k-points) to 3.2 min (9 k-points) on 16 vCPUs (AMD EPYC), summing to 11 min.", "Together these used 30 vCPU-hours.", "These runs were for 5 cuts of its faces together."]}}